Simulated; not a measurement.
{"property": "segregation of a dopant, solute or vacancy to a planar fault", "host": "RuAl", "host_structure": "B2", "fault": "antiphase boundary on (1 1 0), with a shift of 1/2[1 -1 1]", "guest": "Pt on a site of Al", "series": ["Guests on sites of Al at the antiphase boundary on (1 1 0), with a shift of 1/2[1 -1 1] in B2 RuAl"], "definition": "A segregation energy is that of the cell with the guest at a site, less that with it at the reference, 11.6 Å from the fault's middle. A negative one means that the fault binds the guest. As the clean fault relaxed, its two sides moved 0.6 Å sideways from the ideal structure's.", "method": "r²SCAN in our DFT code, with plane waves and PAW, in a fixed periodic cell of 132 sites, in which the faults lie 23 Å apart and the guest 8.4 Å from its images. The learned potential PET-MAD, which knows no charge, relaxed 15 starts, with the guest or its neighbours pushed off each site. r²SCAN relaxed every atom, from each ideal site and from a form off it, keeping each start's symmetry. The plane waves faded out smoothly about a cutoff of 570 eV, with Gaussian smearing of 0.2 eV, and energies are taken to zero width. It was relaxed on 3×3×1 k-points, and its energy is on 9×8×2. Our DFT code's search for lower electronic states ran on each final structure, on the coarser mesh, and included magnetic ones. PBEsol and RPBE repeated the main sites as single points on r²SCAN's structures, at 360 and 360 eV. The structures were scaled by 0.998 for PBEsol and 1.013 for RPBE, which brings the pure host to that functional's own volume. As one of a random few per cent, r²SCAN's single points were repeated in VASP 6.6.1, at 520 eV and from our DFT code's moments, on the coarser mesh and with our DFT code's change to the finer one added. There is no spin–orbit coupling, and no vibration or temperature. Neighbours are listed out to 3.15 Å, or to 1.22 times the nearest one's distance if that is more.", "known_errors": "These segregation energies haven't been checked against measurements. Wider or longer cells, or denser k-meshes, moved the energies of ten substitutional solutes in nonmagnetic elemental metals by 0.005 eV (5%) on average, and at most by 0.02. Larger cells weren't tried in compounds. A search with three times the starts and no symmetry changed one of 13 cases drawn at random, none of them an interstitial, by over 0.01 eV. That was Ni in TiN, by 0.06, which can leave its site in several directions. A metal's expansion is an estimate, corrected by the finer mesh's stress and a guessed stiffness, and can differ by 0.05 Å from its relaxed structure's.", "segregation_energy_on_the_site_nearest_the_fault's_middle_eV": {"r2SCAN": -0.512, "PBEsol": -0.441, "RPBE": -0.422, "r2SCAN in VASP": -0.525}, "agreement": "The methods agree on the sign. They span 0.103, or 22% of their mean size.", "sites": [{"height_ang": -1.13, "segregation_energy_eV": {"r2SCAN": -0.512, "PBEsol": -0.441, "RPBE": -0.422, "r2SCAN in VASP": -0.525}, "r2SCAN": {"without_the_guest": {"neighbours_ang": "2 Ru at 2.525, 2 Ru at 2.578, 2 Ru at 2.598, 1 Ru at 2.761, 2 Al at 2.876, 1 Al at 2.922, 1 Al at 2.974, 2 Al at 2.983"}, "neighbours_ang": "1 Al at 2.606, 1 Al at 2.612, 2 Ru at 2.614, 2 Ru at 2.655, 1 Ru at 2.662, 2 Ru at 2.711, 2 Al at 2.995, 1 Ru at 3.091, 1 Al at 3.169", "move_off_the_site_ang": 0.34, "bader_charge_e": -1.11, "segregation_on_the_coarser_mesh_eV": -0.481}}, {"height_ang": -3.19, "segregation_energy_eV": {"r2SCAN": 0.061, "PBEsol": 0.036, "RPBE": 0.029, "r2SCAN in VASP": 0.056}, "r2SCAN": {"without_the_guest": {"neighbours_ang": "2 Ru at 2.574, 4 Ru at 2.583, 2 Ru at 2.670, 1 Al at 2.922, 1 Al at 2.965, 2 Al at 2.976, 2 Al at 2.983"}, "neighbours_ang": "4 Ru at 2.607, 2 Ru at 2.612, 2 Ru at 2.693, 1 Al at 2.915, 1 Al at 2.939, 2 Al at 2.985, 2 Al at 2.996", "move_off_the_site_ang": 0.02, "segregation_on_the_coarser_mesh_eV": 0.081}}, {"height_ang": -5.28, "segregation_energy_eV": {"r2SCAN": 0.036}, "r2SCAN": {"without_the_guest": {"neighbours_ang": "4 Ru at 2.583, 4 Ru at 2.588, 1 Al at 2.965, 2 Al at 2.979, 3 Al at 2.984"}, "neighbours_ang": "5 Ru at 2.607, 1 Ru at 2.610, 2 Ru at 2.631, 3 Al at 2.974, 2 Al at 2.978, 1 Al at 2.988", "move_off_the_site_ang": 0.02, "segregation_on_the_coarser_mesh_eV": 0.019}}, {"height_ang": -9.5, "segregation_energy_eV": {"r2SCAN": -0.004}, "r2SCAN": {"without_the_guest": {"neighbours_ang": "8 Ru at 2.583, 4 Al at 2.983, 2 Al at 2.987"}, "neighbours_ang": "5 Ru at 2.611, 3 Ru at 2.617, 2 Al at 2.974, 4 Al at 2.983", "move_off_the_site_ang": 0.0, "segregation_on_the_coarser_mesh_eV": -0.019}}, {"height_ang": -11.61, "role": "the reference", "stands_at_eV": 0.0, "r2SCAN": {"without_the_guest": {"neighbours_ang": "8 Ru at 2.584, 6 Al at 2.982"}, "neighbours_ang": "4 Ru at 2.610, 4 Ru at 2.617, 2 Al at 2.973, 4 Al at 2.981", "move_off_the_site_ang": 0.0}}], "relaxation_volume_at_the_reference_from_the_cell's_pressure_r2SCAN_ang3": 3.4, "clean_fault_r2SCAN": {"energy_mJ_per_m2": 610, "expansion_along_the_normal_ang": 0.17, "volume_for_each_site_ang3": 13.37}, "perfect_crystal_r2SCAN": {"space_group": "Pm-3m (221)", "unstrained_cell_to_which_the_indices_refer": {"a_ang": 2.983, "b_ang": 2.983, "c_ang": 2.983, "alpha": 90.0, "beta": 90.0, "gamma": 90.0}, "bulk_modulus_at_fixed_shape_and_sites_GPa": 220}, "structures_r2SCAN": {"about": "The atoms are those nearest the guest, in Å from it, with z along the fault's normal.", "cell_ang": [[0.0, 8.438, 0.0], [-8.95, 0.0, 0.0], [-1.492, 0.559, 23.374]], "at_a_height_of_-1.13_ang": ["Pt 0.000 0.000 0.000", "Al 1.491 0.350 2.109", "Al -1.504 0.351 2.107", "Ru 1.539 2.097 -0.243", "Ru -1.545 2.098 -0.242", "Ru -0.006 -1.774 1.975", "Ru 1.478 -2.200 -0.189", "Ru -1.485 -2.201 -0.190", "Ru 1.448 -0.084 -2.288", "Ru -1.453 -0.085 -2.288", "Al 2.978 -0.068 -0.302", "Al -2.980 -0.066 -0.302", "Ru -0.004 2.455 1.878", "Al -0.003 2.040 -2.425", "Al -0.002 -2.228 -2.405", "Ru 2.977 -1.733 1.924", "Ru -2.990 -1.733 1.924", "Ru -0.007 0.382 4.132", "Al -0.002 4.160 -0.325", "Ru 2.966 2.477 1.898", "Ru -2.979 2.478 1.900", "Al 2.999 2.011 -2.424", "Al -3.002 2.009 -2.423", "Al 2.981 -2.195 -2.402", "Al -2.985 -2.193 -2.403", "Al -0.001 -0.094 -4.464", "Al 1.464 -3.864 2.064", "Al -1.478 -3.864 2.065", "Al 1.483 -1.733 4.153", "Al -1.497 -1.733 4.152"], "at_the_reference": ["Pt 0.000 0.000 0.000", "Ru 1.509 -2.129 0.000", "Ru 1.509 2.129 0.001", "Ru -1.509 -2.129 -0.001", "Ru -1.509 2.129 0.000", "Ru -1.509 -0.002 2.137", "Ru 1.509 0.002 -2.137", "Ru 1.512 -0.002 2.137", "Ru -1.512 0.002 -2.137", "Al 2.973 -0.001 0.001", "Al -2.973 0.001 -0.001", "Al -0.001 -2.109 -2.105", "Al 0.001 2.109 2.105", "Al 0.001 -2.113 2.104", "Al -0.001 2.113 -2.104", "Al 0.000 4.219 0.000", "Al 2.991 -2.112 -2.112", "Al -2.991 2.112 2.112", "Al 2.988 2.115 -2.112", "Al -2.988 -2.115 2.112", "Al 2.991 -2.114 2.112", "Al 2.993 2.110 2.113", "Al -2.993 -2.110 -2.113", "Al -2.991 2.114 -2.112", "Al 0.002 -0.001 4.235", "Al -0.002 0.001 -4.235"]}, "run_times": ["r²SCAN relaxation of the perfect crystal, in our DFT code (2 atoms): 15 s on 8 vCPUs (AMD EPYC).", "a search of a boundary's structures on the learned potential PET-MAD (22 atoms): 35 s on 16 vCPUs (Intel Xeon).", "r²SCAN relaxation of a fault, with single points of it and of the perfect crystal, in our DFT code (22 atoms): 581 s on 16 vCPUs (AMD EPYC).", "a search of a guest's sites and forms on the learned potential PET-MAD (132 atoms): 46 s on 16 vCPUs (AMD EPYC).", "r²SCAN runs of the wide cell without a guest, in our DFT code, 2 runs (132 atoms): 330 to 456 s each on 16 vCPUs (AMD EPYC, Intel Xeon).", "r²SCAN relaxation and single point of a guest at one site, in our DFT code, 9 runs (132 atoms): 936 to 1,947 s each on 32 vCPUs (AMD EPYC, Intel Xeon).", "r²SCAN relaxation and single point of a guest at one site, in our DFT code (132 atoms): 1,659 s on 16 vCPUs (AMD EPYC).", "PBEsol search for the perfect crystal's volume, in our DFT code (2 atoms): 6 s on 8 vCPUs (AMD EPYC).", "PBEsol single points on r²SCAN's structures, in our DFT code, 3 runs (132 atoms): 412 to 613 s each on 16 vCPUs (AMD EPYC, Intel Xeon).", "RPBE search for the perfect crystal's volume, in our DFT code (2 atoms): 9 s on 8 vCPUs (AMD EPYC).", "RPBE single points on r²SCAN's structures, in our DFT code, 3 runs (132 atoms): 440 to 641 s each on 16 vCPUs (AMD EPYC, Intel Xeon)."]}